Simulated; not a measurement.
{"reaction": "TaHCp2 + SiH4 → TaH2(SiH3)Cp2", "what": "Oxidative addition in the gas: the metal inserts into the Si–H bond of SiH4.", "abbreviations": {"Cp": "cyclopentadienyl, C5H5"}, "about": "One reaction of two uncharged molecules in the gas. The first is a precursor for atomic layer or chemical vapour deposition, a fragment of one or the product of its earlier exchanges, and the other a co-reactant, etchant, by-product or radical that it may meet. Such reactions run where doses overlap, and are only analogues of those on a surface. The reaction was listed by rule, so the same pair may react faster in another way, and its molecules may never have been made. Each is taken as a monomer, though some, such as BH3 and many of Al's, dimerise. Formulas show which atoms are joined, and no multiple bonds.", "method": {"program": "PySCF 2.15.1, in Gaussian basis sets with density fitting. Elements beyond Kr have scalar-relativistic core potentials, and lighter ones no relativity.", "search": "The learned potential OrbMol-v2 searched each molecule's shapes, conformers and spins. It sought the path from random guesses with the bonds half made, and by drawing the free molecules together, and followed each saddle down on both sides. Isomers of one complex are taken to interconvert freely.", "structures": "The lowest few forms of each molecule and the lowest path's saddles were relaxed in ωB97X-D3(BJ), in def2-TZVP with def2-SVP on C and H. So were that path's intermediates, and the reactants' complex and the deepest one where the potential binds them by over 34 kJ/mol, in one whole spin. That functional also gave the harmonic vibrations (by finite differences), the dipoles, the Mayer bond orders and the Hirshfeld charges, whose free atoms are spherical, spin-restricted Hartree–Fock ones.", "energies": "Single points on those structures in def2-TZVPD, with no counterpoise correction. ωB97M-V is the main method, and each molecule has the spin that is lowest in it. Open shells are unrestricted, and so is a singlet saddle, pair's complex or molecule with a partly filled d shell, where ωB97X-D3(BJ) finds that lower. Those states were tested for stability only in that functional, from which the others start. The d⁰ molecules of Cr, Ru and Os were tested too, unless a doubt says otherwise, but are taken as open shells only where all four functionals prefer that by 8 kJ/mol or more, since exact exchange favours it. Other singlet molecules are restricted and untested. r²SCAN has no exact exchange, and usually puts barriers too low. Spin–orbit coupling is left out, but for the levels of free O, OH and halogen atoms, which are from separate first-order PBE0 runs in our DFT code.", "thermal_terms": "Ideal gases at 1 bar, of rigid rotors with unscaled harmonic vibrations, each in one conformer. The entropy of modes under about 100 cm⁻¹ is damped by Grimme's formula. All the methods share these terms.", "rates": "Transition-state theory from the free reactants over each saddle, with Eckart's tunnelling. That is in series with their meeting, as hard spheres 5 Å across, and with the products' parting, by detailed balance with such a meeting (or for a single product, with its falling apart at kT/h). They're forward rates, in the limit of high pressure, with any complex in a steady state. An error of 10 kJ/mol changes one eightfold at 300 °C. The shared entropies' error can be tenfold too, and isn't in the spread."}, "known_errors": ["Against measurements on small molecules, ωB97M-V missed three of our five marks. Its reaction enthalpies are off by 7 kJ/mol on average (8%) in 27 cases with no transition metal, which passed, and by 20 (24%) in 14 with one, which missed. Its 16 rates of abstraction are off threefold on average, which passed. Its 12 other rates are off twentyfold, and their changes between like cases by 106%, which missed. The worst are its only two of transition metals: Ti(NMe2)4 with NH3 is ten million times too slow, for no known reason, and Fe(CO)4 with H2, which changes spin, 20,000 times too fast. Its 20 activation energies are off by 7 kJ/mol (42%), which missed. In that order CCSD(T), which lacks that Ti case, is off by 6%, 16%, elevenfold, eightfold and 21%. Four more cases have no calculated rate. Nearly all the rates are of silanes and germanes, and none is of Mo, W, Ru, Rh or Ir, nor of an exchange between centres, a silylation, an addition to an oxo or a transfer of O.", "In 47 random cases with a rate, most of them small, a separate search from other random starts gave one over ten times higher in 1 (2%), by 300,000 times, and over ten times lower in 2.", "DFT refines only the potential's lowest saddle for a stage, unless that fails. "], "molecules": {"TaHCp2": {"spin": "triplet", "other_spins_over_it_kJ_mol": {"singlet, as one determinant that mixes spins (⟨S²⟩ is 1.00 in ωB97M-V), so the pure spin's gap can be twice this": {"ωB97M-V": 24.5, "PW6B95-D3(BJ)": 23.0, "PBE0-D3(BJ)": 22.8, "r²SCAN-D4": 19.1}}, "charges_e": ["Ta +0.24"], "dipole_D": 1.9, "symmetry_number": 2}, "SiH4": {"spin": "singlet", "reacting_bonds": ["Si–H 1.48 Å, order 0.96"], "charges_e": ["Si +0.29"], "dipole_D": 0.0, "symmetry_number": 12}, "TaH2(SiH3)Cp2": {"search": "This form is from a further search, which started from a minimum that was met in seeking a path to it. It's 1 kJ/mol under the first search's in ωB97M-V, from which the path was sought.", "spin": "singlet", "reacting_bonds": ["Ta–Si 2.58 Å, order 0.92", "Ta–H 1.75 Å, order 0.86"], "charges_e": ["Ta +0.25"], "dipole_D": 5.2, "symmetry_number": 1}}, "the_parted_bond_in_the_product": "Si–H 2.44 Å, order 0.06", "reaction_enthalpy_at_298_K_kJ_mol": {"ωB97M-V": -143.0, "PW6B95-D3(BJ)": -155.9, "PBE0-D3(BJ)": -154.6, "r²SCAN-D4": -141.5, "range": "14.4 kJ/mol, 10% of their mean size", "signs": "agree"}, "of_which_zero_point_kJ_mol": 14.8, "reaction_entropy_at_298_K_J_mol_K": -163.5, "ωB97M-V_reaction_free_energy_at_1_bar_kJ_mol": {"100 °C": -81.7, "200 °C": -64.8, "300 °C": -48.0, "400 °C": -31.3}, "paths": [{"whole_spin": "singlet", "tries": 88, "path": "The lowest found. A lower one may exist.", "stages": [{"no_barrier": "On the potential the free reactants can fall together into the product with no barrier. ωB97X-D3(BJ) single points at 25 places on that approach, from +30 to -189 kJ/mol over those molecules in their lowest spins, show none over 4 kJ/mol, though one between two of them wouldn't show, and that functional and basis tend to bind more than ωB97M-V does."}]}, {"whole_spin": "triplet", "tries": 396, "path": "The lowest found. A lower one may exist.", "stages": [{"saddle_between": "the reactants' complex and an intermediate with both the old and the new bonds, by descents in DFT", "imaginary_mode_cm-1": "278i", "enthalpy_over_the_free_reactants_at_298_K_kJ_mol": {"ωB97M-V": 90.8, "PW6B95-D3(BJ)": 71.1, "PBE0-D3(BJ)": 71.6, "r²SCAN-D4": 73.4, "range": "19.7 kJ/mol, 26% of their mean size", "signs": "agree"}, "of_which_zero_point_kJ_mol": 4.7, "entropy_at_298_K_J_mol_K": -143.2, "parting": ["Si–H 1.55 Å, order 0.68"], "forming": ["Ta–Si 2.78 Å, order 0.51", "Ta–H 2.15 Å, order 0.20"], "other_bonds_between_the_two": ["H–Si 2.06 Å, order 0.19"], "charge_on_the_first_reactants_atoms_e": 0.21, "spin_on_them": 1.69, "structure_Å": "Ta 0.00 0.00 0.00; C -0.58 0.00 -2.30; H -0.26 0.79 -2.98; C 0.11 -1.21 -2.03; H 1.07 -1.50 -2.45; C -0.65 -1.96 -1.08; H -0.39 -2.94 -0.69; C -1.83 -1.22 -0.77; H -2.67 -1.57 -0.16; C -1.79 -0.02 -1.54; H -2.54 0.77 -1.52; C 1.90 -0.38 1.55; H 1.78 -1.07 2.39; C 1.62 1.00 1.55; H 1.23 1.58 2.40; C 1.90 1.53 0.26; H 1.80 2.57 -0.05; C 2.37 0.46 -0.54; H 2.65 0.52 -1.59; C 2.33 -0.73 0.24; H 2.63 -1.72 -0.09; H -1.01 1.44 0.42; Si -1.99 0.39 1.90; H -0.55 -0.14 2.08; H -3.12 0.62 0.93; H -2.58 -0.70 2.74; H -1.93 1.63 2.73"}, {"no_saddle_in_DFT": "The potential has one between an intermediate with both the old and the new bonds and the product. DFT converged one from it, but its descents didn't reach those minima.", "electronic_energy_of_the_potentials_saddle_over_the_free_reactants_kJ_mol": {"ωB97M-V": 81.2, "PW6B95-D3(BJ)": 72.4, "PBE0-D3(BJ)": 73.2, "r²SCAN-D4": 74.2, "range": "8.8 kJ/mol, 12% of their mean size", "signs": "agree"}}], "lowest_complexes_found": [{"what": "the reactants' complex", "enthalpy_over_the_free_reactants_at_298_K_kJ_mol": {"ωB97M-V": -10.0, "PW6B95-D3(BJ)": -11.3, "PBE0-D3(BJ)": -10.8, "r²SCAN-D4": -6.4, "range": "4.9 kJ/mol, 51% of their mean size", "signs": "agree"}, "entropy_at_298_K_J_mol_K": -111.4, "parting": ["Si–H 1.48 Å, order 0.92"], "forming": ["Ta–Si 3.97 Å, order 0.06", "Ta–H 3.38 Å, order 0.02"], "charge_on_the_first_reactants_atoms_e": 0.06, "spin_on_them": 1.96}, {"what": "an intermediate with both the old and the new bonds", "enthalpy_over_the_free_reactants_at_298_K_kJ_mol": {"ωB97M-V": 76.9, "PW6B95-D3(BJ)": 61.1, "PBE0-D3(BJ)": 57.8, "r²SCAN-D4": 57.8, "range": "19.1 kJ/mol, 30% of their mean size", "signs": "agree"}, "entropy_at_298_K_J_mol_K": -135.3, "parting": ["Si–H 1.77 Å, order 0.39"], "forming": ["Ta–Si 2.63 Å, order 0.63", "Ta–H 1.81 Å, order 0.58"], "other_bonds_between_the_two": ["H–Si 1.76 Å, order 0.40"], "charge_on_the_first_reactants_atoms_e": 0.19, "spin_on_them": 1.78}]}], "rates": {"whole_spin": "singlet", "no_saddle": "The methods enter only by the reaction's free energy, so their agreement says nothing of the rate's error.", "°C": [100, 200, 300, 400], "log10_rate_constant_cm3_per_molecule_and_s": {"hard spheres": [-9.4, -9.3, -9.3, -9.3]}, "ωB97M-V_log10_chance_per_collision": [0.0, 0.0, 0.0, 0.0], "ωB97M-V_limited_at_300_°C_by": "the reactants' meeting, so this is only a ceiling, and the need to line up can make the real rate far lower"}, "doubts": ["A single product has to lose its energy in collisions, so at a reactor's low pressure the rate can be far lower, or the product may fall apart in another way.", "An open 5d shell has strong spin–orbit coupling, which is left out, and can move these energies by tens of kJ/mol.", "Some of these results are doubtful; see the notes after them."], "notes_on_the_results": {"doubts": ["A stage of the triplet path has no saddle in DFT, and its rate takes that stage to be no bottleneck.", "The rate is the singlet path's, which the reactants in their lowest spins can reach only by a change of spin. That crossing wasn't calculated, and can make it far slower.", "The triplet path, which the reactants enter with no crossing, gives a log10 rate constant of -21.9 at 300 °C in ωB97M-V, which is what would remain if they never crossed on the way in."]}, "run_times": ["search over shapes, conformers and spins, with the learned potential OrbMol-v2, 2 runs (5 to 22 atoms): 13 to 265 s each on 4 vCPUs (AMD EPYC, Intel Xeon).", "ωB97X-D3(BJ) relaxations and vibrations, and single points in four functionals, in PySCF, 3 runs (22 to 27 atoms): 3,180 to 5,793 s each on 8 vCPUs (AMD EPYC, Intel Xeon).", "ωB97X-D3(BJ) relaxations and vibrations, and single points in four functionals, in PySCF (5 atoms): 24 s on 4 vCPUs (AMD EPYC).", "search over shapes, conformers and spins, with the learned potential OrbMol-v2 (27 atoms): 276 s on 16 vCPUs (AMD EPYC).", "search for a reaction's path, with the learned potential OrbMol-v2, 3 runs (27 atoms): 647 to 4,771 s each on 16 vCPUs (AMD EPYC, Intel Xeon).", "ωB97X-D3(BJ) single points along a path, in PySCF (27 atoms): 2,256 s on 8 vCPUs (Intel Xeon).", "ωB97X-D3(BJ) saddle search and vibrations, and single points in four functionals, in PySCF, 2 runs (27 atoms): 13,114 to 15,116 s each on 8 vCPUs (Intel Xeon).", "ωB97X-D3(BJ) relaxation of a complex, its vibrations, and single points in four functionals, in PySCF, 2 runs (27 atoms): 6,188 to 6,938 s each on 8 vCPUs (AMD EPYC, Intel Xeon)."]}